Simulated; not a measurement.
{"series": "Core-level shifts of the host's atoms around a guest on a site of O in wurtzite BeO", "what_changes": "the guest and the charge, and with them at times the shape or the kind of site", "about": "These values are gathered from the members' own records, and the series may have further members that aren't given here. A pair of members is compared in the methods that have both. The methods disagree on it if two put it in opposite orders, each by more than any stated margin, and it's otherwise too close to tell if one is within that margin. Signs are counted likewise. A percentage is null where the mean size is within the margin. Agreement between methods doesn't show that they're right.", "quantities": [{"quantity": "the Be 1s shift of the defect's own Be, or else of the one whose bonds it changes most, or if our count of bonds finds none, of the one within 5.5 Å that has the largest initial-state shift, against its own site in the perfect crystal (or, if it's on none, the mean of the sites), in eV", "methods_and_checks": ["Each is a ΔSCF shift in VASP, with a whole core hole, on r²SCAN's structure in a cell of 224 sites, and is positive for a higher binding energy. A small v is a vacancy. This method missed its lab check: r²SCAN's shifts of hosts' atoms were a mean 56% off those measured for the same bonds at surfaces, at interfaces and in films, mostly too large at charged defects and too small at neutral ones, and its shifts of guests were 89% off. That of Si–H in silicon had the wrong sign, and no metal's line was checked. For Be 1s, r²SCAN's initial-state shifts are rough, and so are its screening parts. The whole shifts aren't affected."], "members": [{"member": "F_O(+1)", "note": "The Be is on or near a site of its own, 1.8 Å from the nearest part of the defect, and has 3 O at 1.59 to 1.60 Å and 1 F at 1.80 Å.", "r²SCAN": 1.36, "HSE06": 1.38, "PBEsol": 1.33}, {"member": "F_O(-1)", "note": "The Be is on or near a site of its own, 2.8 Å from the nearest part of the defect, and has 3 O at 1.65 to 1.67 Å and 3 Be at 2.06 to 2.17 Å.", "r²SCAN": -2.14, "HSE06": -2.08, "PBEsol": -1.96}], "agreement": {"margin": 0.1, "all methods": {"on_each_member's_sign": {"agree": 2, "disagree": 0}, "on_each_pair's_order": {"agree": 1, "disagree": 0}}, "HSE06 against r²SCAN": {"on_each_member's_sign": {"agree": 2, "disagree": 0}, "on_each_pair's_order": {"agree": 1, "disagree": 0}, "mean_difference": 0.04, "mean_absolute_difference_as_percent_of_the_mean_size": 2.3, "mean_absolute_difference_in_changes_between_members_as_percent_of_their_mean_size": 1.1}, "PBEsol against r²SCAN": {"on_each_member's_sign": {"agree": 2, "disagree": 0}, "on_each_pair's_order": {"agree": 1, "disagree": 0}, "mean_difference": 0.075, "mean_absolute_difference_as_percent_of_the_mean_size": 6.0, "mean_absolute_difference_in_changes_between_members_as_percent_of_their_mean_size": 6.0}}}, {"quantity": "the O 1s shift of any O that is bonded to H, or else of the defect's own O, or else of the one whose bonds it changes most, or if our count of bonds finds none, of the one within 5.5 Å that has the largest initial-state shift, against its own site in the perfect crystal (or, if it's on none, the mean of the sites), in eV", "methods_and_checks": ["Each is a ΔSCF shift in VASP, with a whole core hole, on r²SCAN's structure in a cell of 224 sites, and is positive for a higher binding energy. A small v is a vacancy. This method missed its lab check: r²SCAN's shifts of hosts' atoms were a mean 56% off those measured for the same bonds at surfaces, at interfaces and in films, mostly too large at charged defects and too small at neutral ones, and its shifts of guests were 89% off. That of Si–H in silicon had the wrong sign, and no metal's line was checked."], "members": [{"member": "F_O(+1)", "note": "The O is on or near a site of its own, 2.7 Å from the nearest part of the defect, and has 4 Be at 1.58 to 1.68 Å. It was chosen for its initial-state shift.", "r²SCAN": 0.82, "HSE06": 0.82, "PBEsol": 0.8}, {"member": "F_O(-1)", "note": "The O is on or near a site of its own, 5.1 Å from the nearest part of the defect, and has 3 Be at 1.57 Å.", "r²SCAN": -1.71, "HSE06": -1.74, "PBEsol": -1.68}], "agreement": {"margin": 0.1, "all methods": {"on_each_member's_sign": {"agree": 2, "disagree": 0}, "on_each_pair's_order": {"agree": 1, "disagree": 0}}, "HSE06 against r²SCAN": {"on_each_member's_sign": {"agree": 2, "disagree": 0}, "on_each_pair's_order": {"agree": 1, "disagree": 0}, "mean_difference": -0.015, "mean_absolute_difference_as_percent_of_the_mean_size": 1.2, "mean_absolute_difference_in_changes_between_members_as_percent_of_their_mean_size": 1.2}, "PBEsol against r²SCAN": {"on_each_member's_sign": {"agree": 2, "disagree": 0}, "on_each_pair's_order": {"agree": 1, "disagree": 0}, "mean_difference": 0.005, "mean_absolute_difference_as_percent_of_the_mean_size": 2.0, "mean_absolute_difference_in_changes_between_members_as_percent_of_their_mean_size": 2.0}}}]}